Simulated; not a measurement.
{"material": "P-3m1 HfS₂(0001) on P4₂/mnm PbO₂(101)", "family": "junctions of semiconductors and insulators", "design": {"substrate": "PbO2", "film": "HfS2", "fit": 1}, "method": "Our DFT code. r²SCAN+rVV10 with PAW at 480 eV and a dipole correction, on two stoichiometric slabs that meet at one interface, in vacuum. A metal's slab is about 12 Å thick, and another's about 18 to 22 Å, or less in the densest crystals. The learned potential PET-MAD, with D3, thins the strained film, relaxes each slab's far face, and searches the placings of a few stored endings. It moves a magnetic metal, and some other magnets, only as a whole, and those thin as a usual metal does. For up to three pairs of endings, DFT then relaxes up to 6 Å on each side of the interface, with the rest of the film rigid, and the same atoms of each slab alone. The values are those of the pair with the highest work of separation less the cost of its two cuts, which is the potential's less what the bare slabs gain in DFT. Band edges are the unstrained bulk crystals' in HSE06, plus spin–orbit shifts from r²SCAN in VASP where an element is as heavy as Cu (in a magnet, only with Se, Br, Te or I). They are lined up by the atoms' potentials in each slab's middle, and followed to the interface along any field there. Where a metal's carriers enter r²SCAN's own bands, they are read just behind the relaxed atoms. The crystals were relaxed once beforehand in VASP's r²SCAN+rVV10, and PET-MAD ranked their faces.", "check_against_measurements": {"summary": "The valence offsets were compared with published measurements on 103 pairs, whatever face was measured, and the conduction offsets on 40, many of them derived from measured gaps. They were 0.91 and 0.93 eV off (root mean square). Half of the valence offsets were within 0.38 eV, but 19 missed by over 1 eV, and the worst by 3.9 eV. Sorted afterwards, those with a face that is said to be made neutral by a partly filled plane, or with a warning of a field, did no better than predicting no change, and those with a gap of over 6 eV were about 1.2 eV off. The work and the dipole are unchecked. About a fifth of the library was added after this comparison: most of its magnets, ordered alloys and semimetals, every crystal of over 24 atoms, and those with Pr, Nd or a noble gas.", "properties": {"valence offset": {"bar": "missed, with a mean error in a change of 0.92 eV, against a bar of 0.35 and 1.76 for predicting no change", "least_change_taken_as_resolved": "0.95 eV"}, "conduction offset": {"bar": "missed, with a mean error in a change of 0.70 eV, against a bar of 0.35 and 1.42 for predicting no change", "least_change_taken_as_resolved": "0.95 eV"}}}, "no_result": "PbO₂ has no gap in HSE06 with spin–orbit coupling.", "run_times": ["r²SCAN+rVV10 potentials and edges of a bulk crystal in our DFT code, 2 runs (3 to 6 atoms): 5 to 19 s each on 16 vCPUs (AMD EPYC, Intel Xeon).", "HSE06 band edges of a bulk crystal in our DFT code, 2 runs (3 to 6 atoms): 8 to 9 s each on 16 vCPUs (AMD EPYC).", "structure search with the learned potential PET-MAD and D3 (240 atoms): 667 s on 16 vCPUs (AMD EPYC)."]}